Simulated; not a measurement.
{"formula": "RaMnSbF", "space_group": "P4/nmm", "property": "magnetic ground state among collinear orders", "method": {"name": "r²SCAN+rVV10", "program": "dft", "known_error": "On insulators without a U in our tests, it told rightly whether a magnet has a net moment or is an antiferromagnet in 124 of 135, missed measured ordered moments by 0.4 μB on average, and gave an order to 9 of 22 that really have none."}, "notes": ["The moments are spins alone, and a site's is that within a sphere whose radius is about 0.4 of its atom's shortest bond.", "The values with spin–orbit coupling rest on a further run, with no atom moved and the spins started along c. All the others leave it out.", "Nearly all the compounds of Ra from which the hull is built are copies of like elements' compounds, so a missing competing phase is likelier than usual.", "Without a U, the gap in r²SCAN+rVV10 of a compound with moments on an open d shell can be several times too narrow.", "With spin–orbit coupling a gap in r²SCAN+rVV10 is usually too narrow, so it needn't be nearer the real one than the gap without."], "caution": "Some of these results are doubtful; see the notes after them.", "values": {"magnetic_order": "antiferromagnetic", "kind_of_order_is_decided_in_this_method": true, "net_moment_μB_per_formula_unit": 0.0, "site_moments_μB": {"Mn": [4.2, -4.2]}, "with_spin_orbit": {"sizes_of_spin_moments_μB": {"Mn": 4.2}}, "without_it_on_the_same_k_points": {"sizes_of_spin_moments_μB": {"Mn": 4.2}}, "list_of_orders": [{"order": "spins opposed in all of the Mn–Mn pairs at 3.25 Å, none at 4.59 Å and all at 9.93 Å", "energy_meV_per_magnetic_atom": -291}, {"order": "the ground state's order (spins opposed in all of the Mn–Mn pairs at 3.25 Å, none at 4.59 Å and none at 9.93 Å)", "energy_meV_per_magnetic_atom": -291}, {"order": "spins opposed in half of the Mn–Mn pairs at 3.25 Å, all at 4.59 Å and all at 9.93 Å", "energy_meV_per_magnetic_atom": -225}, {"order": "spins opposed in half of the Mn–Mn pairs at 3.25 Å, all at 4.59 Å and none at 9.93 Å", "energy_meV_per_magnetic_atom": -225}, {"order": "parallel spins", "energy_meV_per_magnetic_atom": 0}]}, "structure": {"origin_choice": 2, "cell": {"a": 4.537, "c": 9.963}, "sites": [["Ra", "2c", 0.25, 0.25, 0.3489], ["Mn", "2a", 0.75, 0.25, 0], ["Sb", "2c", 0.25, 0.25, 0.841], ["F", "2b", 0.75, 0.25, 0.5]], "relaxed_in": "r²SCAN+rVV10", "starting_structure": "a guess, made by putting other elements into another crystal's structure, with its cell estimated from like compounds, by learned potentials and a fit to DFT's volumes"}, "ground_state": {"method": "r²SCAN+rVV10", "program": "dft", "energy_above_hull_meV_per_atom": 0}, "notes_on_the_results": {"notes": ["By their coarse meshes of k-points, the list's energies can be several meV off.", "Spins are opposed in all of the Mn–Mn pairs at 3.21 Å and in none at 4.54 Å. The spins form alternating (100) layers, 2.3 Å apart.", "This is the lowest state found from eight collinear starts. The list's distances and energies, per Mn, are from rougher runs with fewer k-points, on the structure relaxed from parallel spins. With the two compared states relaxed and with the full k-points, this state lies 308 meV per Mn below parallel spins. The order that is lowest in the list has no final run to set against this one, so the pattern of the opposed spins is in doubt. The list leaves out further states, from −188 up. In the list, the state at 0 is a metal."]}}